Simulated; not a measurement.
{"material": "I4/mmm Sr₄As₂O(001) on Fm-3m NaF(100)", "family": "junctions of semiconductors and insulators", "design": {"substrate": "NaF", "film": "Sr4As2O", "fit": 1}, "method": "One abrupt interface between two stoichiometric slabs in vacuum, at 0 K, with the film strained to the substrate. Indices are on the axes of each space group's standard setting. Each crystal was relaxed beforehand in r²SCAN+rVV10 in VASP. The learned potential PET-MAD ranked its faces and endings, and with D3 chose the arrangement, and but for magnetic metals and some other magnets set the film's thinning and inner displacements and each slab's far face, which DFT holds as they are. r²SCAN+rVV10 in our DFT code (PAW, 480 eV, dipole correction) relaxed up to 6 Å on each side of the interface, and the same atoms of each slab alone, for up to three pairs of endings. The values are those of the pair with the highest work of separation less the cost of its two cuts, which is the potential's less what the bare slabs gain in DFT. Band edges are those of the unstrained bulk crystals in HSE06, plus any spin–orbit shift from r²SCAN in VASP, lined up by the atoms' potentials in each slab's middle, and followed to the interface along any field there.", "check_against_measurements": {"summary": "The valence offsets were compared with published measurements on 103 pairs, whatever face was measured, and the conduction offsets on 40, many of them derived from measured gaps. They were 0.91 and 0.93 eV off (root mean square). Half of the valence offsets were within 0.38 eV, but 19 missed by over 1 eV, and the worst by 3.9 eV. Sorted afterwards, those with a face that is said to be made neutral by a partly filled plane, or with a warning of a field, did no better than predicting no change, and those with a gap of over 6 eV were about 1.2 eV off. The work and the dipole are unchecked. About a fifth of the library was added after this comparison: most of its magnets, ordered alloys and semimetals, every crystal of over 24 atoms, and those with Pr, Nd or a noble gas.", "properties": {"valence offset": {"bar": "missed, with a mean error in a change of 0.92 eV, against a bar of 0.35 and 1.76 for predicting no change", "least_change_taken_as_resolved": "0.95 eV"}, "conduction offset": {"bar": "missed, with a mean error in a change of 0.70 eV, against a bar of 0.35 and 1.42 for predicting no change", "least_change_taken_as_resolved": "0.95 eV"}}}, "known_limit": "Our DFT code often warns that a k-mesh, which is shifted off Γ, lacks the crystal's symmetry. For 107 bulk crystals with that warning, the HSE06 gaps were within 0.1 eV of VASP's. Its effect on the slabs is untested.", "warnings": ["Nothing tests how far the two crystals would react in time, or whether this interface could be grown. Other faces, endings or oxygen contents can give very different values."], "substrate": {"formula": "NaF", "space_group": "Fm-3m", "lattice_lengths_A": [4.546, 4.546, 4.546], "face": "(100)", "cells_in_the_ending": 1, "outer_planes_before_relaxing": "NaF, NaF at 2.3 Å", "on_the_relaxed_bare_face": "each element's outermost atom lies at a depth of 0.0 Å for F and 0.0 Å for Na", "hse06_gap_eV": 8.84, "r2scan_rvv10_gap_without_spin_orbit_coupling_eV": 7.39, "spin_orbit_coupling_included": false, "bare_ionisation_energy_eV": 8.34, "bare_electron_affinity_eV": -0.49}, "film": {"formula": "Sr4As2O", "space_group": "I4/mmm", "lattice_lengths_A": [4.839, 4.839, 16.302], "face": "(001)", "cells_in_the_ending": 1, "outer_planes_before_relaxing": "Sr, As at 0.6 Å, Sr₂O at 2.8 Å", "on_the_relaxed_bare_face": "each element's outermost atom lies at a depth of 0.0 Å for Sr, 0.5 Å for As and 2.6 Å for O", "note": "The lattice lengths are the unstrained crystal's, and the bare levels the strained film's.", "hse06_gap_eV": 1.75, "r2scan_rvv10_gap_without_spin_orbit_coupling_eV": 1.52, "spin_orbit_coupling_included": true, "bare_ionisation_energy_eV": 3.7, "bare_electron_affinity_eV": 1.95}, "fit": "4 cells of Sr₄As₂O(001) on 9 of NaF(100), with [100] along [011], in 93.0 Å² and 228 atoms; the film is strained by −0.4% and −0.4% in the plane and +0.3% along its normal", "values": {"valence_offset_eV": 5.67, "conduction_offset_eV": -1.42, "work_of_separation_J_per_m2": 0.46, "shortest_distance_across_A": 2.53, "interface_dipole_eV": 1.03, "alignment": "straddling (type I), with the lower conduction edge in Sr₄As₂O and the higher valence edge in Sr₄As₂O"}, "standard_errors": {}, "definitions": {"valence_offset_eV": "The film's valence edge less the substrate's.", "conduction_offset_eV": "The film's conduction edge less the substrate's.", "work_of_separation_J_per_m2": "The energy to part the interface into two relaxed slabs, with the film still strained.", "shortest_distance_across_A": "The shortest distance between an atom of the substrate and one of the film.", "interface_dipole_eV": "How far joining raises the film's levels against the substrate's, from where a common vacuum level puts them."}, "search": ["the learned potential PET-MAD, with D3's dispersion, relaxed 32 placings, and has a work of separation of 0.72 J/m² for this one", "NaF ends, before relaxing and in one cell of its face, in NaF, NaF at 2.3 Å", "Sr₄As₂O ends, before relaxing and in one cell of its face, in Sr, As at 0.6 Å, Sr₂O at 2.8 Å"], "other_endings": [], "bonding": "shortest distance across 2.53 Å (Sr–F, the film's atom first); contacts within 1.17 times their covalent radii and 0.7 Å of both atoms' shortest: Sr–F 4.3 per nm² at 2.53 Å, As–Na 1.1 per nm² at 2.94 Å", "structure": {"cell_A": [[9.643, 0.0, 0.0], [0.0, 9.643, 0.0], [0.0, 0.0, 56.0]], "symbols": "Na F Na F Na F Na F Na F Na F Na F Na F Na F Na F Na F Na F Na F Na F Na F Na F Na F Na F Na F Na F Na F Na F Na F Na F Na F Na F Na F Na F Na F Na F Na F Na F Na F Na F Na F Na F Na F Na F Na F Na F Na F Na F Na F Na F Na F Na F Na F Na F Na F Na F Na F Na F Na F Na F Na F Na F Na F Na F Na F Na F Na F Na F Na F Na F Na F Na F Na F Na F Na F Na F Na F Na F Sr As Sr Sr O As Sr Sr As Sr Sr O As Sr Sr As Sr Sr O As Sr Sr As Sr Sr O As Sr Sr As Sr Sr O As Sr Sr As Sr Sr O As Sr Sr As Sr Sr O As Sr Sr As Sr Sr O As Sr Sr As Sr Sr O As Sr Sr As Sr Sr O As Sr Sr As Sr Sr O As Sr Sr As Sr Sr O As Sr", "substrate_atoms": 144, "positions_from_the_learned_potential_A": [[1.61, 1.6, 7.65], [0.0, 9.64, 7.62], [3.22, 3.22, 9.93], [1.61, 1.61, 9.93], [1.61, 1.61, 12.22], [9.64, 3.21, 12.22], [0.0, 0.0, 14.5], [1.61, 1.61, 14.5], [1.61, 1.61, 16.77], [3.21, 0.0, 16.77], [0.01, 9.64, 19.05], [1.63, 1.58, 19.13], [1.62, 1.59, 21.4], [0.04, 9.64, 21.51], [9.5, 0.0, 23.81], [1.47, 1.74, 24.16], [1.61, 4.82, 7.65], [0.0, 3.21, 7.62], [3.22, 6.43, 9.93], [1.61, 4.83, 9.93], [1.61, 4.82, 12.22], [0.0, 6.43, 12.22], [0.0, 3.21, 14.5], [1.61, 4.82, 14.5], [1.61, 4.82, 16.77], [3.21, 3.21, 16.77], [0.01, 3.2, 19.01], [1.63, 4.82, 19.08], [1.62, 4.82, 21.33], [0.03, 3.19, 21.3], [9.55, 3.31, 23.5], [1.53, 4.82, 23.6], [1.61, 8.03, 7.65], [0.0, 6.43, 7.62], [3.22, 0.0, 9.93], [1.61, 8.04, 9.93], [1.61, 8.04, 12.22], [0.0, 9.64, 12.22], [0.0, 6.43, 14.5], [1.61, 8.04, 14.5], [1.61, 8.04, 16.77], [3.21, 6.43, 16.77], [0.01, 6.44, 19.01], [1.63, 8.06, 19.12], [1.62, 8.05, 21.39], [0.03, 6.46, 21.29], [9.55, 6.33, 23.49], [1.48, 7.9, 24.17], [4.82, 1.6, 7.65], [3.22, 9.64, 7.62], [6.43, 3.22, 9.93], [4.83, 1.61, 9.93], [4.82, 1.61, 12.22], [3.21, 3.21, 12.22], [3.21, 0.0, 14.5], [4.82, 1.61, 14.5], [4.82, 1.61, 16.77], [6.43, 0.0, 16.77], [3.21, 9.64, 19.0], [4.8, 1.58, 19.12], [4.8, 1.59, 21.38], [3.21, 9.64, 21.81], [3.22, 9.64, 24.15], [4.96, 1.74, 24.17], [4.82, 4.82, 7.65], [3.22, 3.21, 7.62], [6.43, 6.43, 9.93], [4.83, 4.83, 9.93], [4.82, 4.82, 12.22], [3.21, 6.43, 12.22], [3.21, 3.21, 14.5], [4.82, 4.82, 14.5], [4.82, 4.82, 16.77], [6.43, 3.21, 16.77], [3.21, 3.21, 19.05], [4.8, 4.82, 19.08], [4.8, 4.82, 21.32], [3.21, 3.18, 21.5], [3.22, 3.36, 23.8], [4.9, 4.82, 23.59], [4.82, 8.03, 7.65], [3.22, 6.43, 7.62], [6.43, 0.0, 9.93], [4.83, 8.04, 9.93], [4.82, 8.04, 12.22], [3.21, 9.64, 12.22], [3.21, 6.43, 14.5], [4.82, 8.04, 14.5], [4.82, 8.04, 16.77], [6.43, 6.43, 16.77], [3.21, 6.43, 19.05], [4.8, 8.06, 19.12], [4.8, 8.05, 21.38], [3.21, 6.46, 21.5], [3.22, 6.29, 23.81], [4.97, 7.9, 24.17], [8.04, 1.6, 7.65], [6.43, 9.64, 7.62], [0.01, 3.22, 9.93], [8.04, 1.61, 9.93], [8.04, 1.61, 12.22], [6.43, 3.21, 12.22], [6.43, 0.0, 14.5], [8.04, 1.61, 14.5], [8.04, 1.61, 16.77], [9.64, 0.0, 16.77], [6.42, 9.64, 19.05], [8.04, 1.59, 19.08], [8.04, 1.59, 21.32], [6.39, 9.64, 21.5], [6.56, 9.64, 23.79], [8.03, 1.69, 23.6], [8.04, 4.82, 7.65], [6.43, 3.21, 7.62], [0.01, 6.43, 9.93], [8.04, 4.83, 9.93], [8.04, 4.82, 12.22], [6.43, 6.43, 12.22], [6.43, 3.21, 14.5], [8.04, 4.82, 14.5], [8.04, 4.82, 16.77], [9.64, 3.21, 16.77], [6.42, 3.2, 19.01], [8.04, 4.82, 19.0], [8.03, 4.82, 21.16], [6.4, 3.19, 21.29], [6.52, 3.31, 23.48], [8.03, 4.82, 23.31], [8.04, 8.03, 7.65], [6.43, 6.43, 7.62], [0.01, 0.0, 9.93], [8.04, 8.04, 9.93], [8.04, 8.04, 12.22], [6.43, 9.64, 12.22], [6.43, 6.43, 14.5], [8.04, 8.04, 14.5], [8.04, 8.04, 16.77], [9.64, 6.43, 16.77], [6.41, 6.44, 19.01], [8.04, 8.05, 19.08], [8.04, 8.05, 21.32], [6.4, 6.46, 21.28], [6.52, 6.34, 23.47], [8.03, 7.96, 23.59], [5.65, 2.41, 48.38], [8.06, 9.63, 47.85], [5.65, 9.64, 45.65], [8.07, 2.41, 45.65], [5.66, 2.41, 45.76], [8.06, 9.64, 43.4], [0.83, 7.23, 42.79], [8.06, 9.64, 40.28], [5.65, 2.41, 39.67], [8.06, 2.41, 37.44], [5.65, 9.64, 37.44], [8.06, 9.64, 37.44], [5.65, 2.41, 35.22], [8.06, 9.64, 34.61], [5.65, 2.41, 32.1], [8.06, 9.64, 31.49], [5.68, 9.64, 29.32], [8.06, 2.45, 29.18], [5.65, 2.4, 29.27], [8.06, 9.64, 27.01], [0.94, 7.35, 26.47], [0.83, 2.41, 48.38], [3.24, 9.63, 47.85], [0.83, 9.64, 45.65], [3.24, 2.41, 45.65], [0.83, 2.41, 45.76], [3.24, 9.64, 43.4], [5.65, 7.23, 42.79], [3.24, 9.64, 40.28], [0.83, 2.41, 39.67], [3.24, 2.41, 37.44], [0.83, 9.64, 37.44], [3.24, 9.64, 37.44], [0.83, 2.41, 35.22], [3.24, 9.64, 34.61], [0.83, 2.41, 32.1], [3.24, 9.64, 31.49], [0.79, 9.64, 29.32], [3.24, 2.43, 29.32], [0.84, 2.4, 29.28], [3.24, 9.64, 27.16], [5.54, 7.35, 26.46], [5.65, 7.24, 48.38], [8.06, 4.81, 47.85], [5.65, 4.82, 45.65], [8.07, 7.23, 45.65], [5.66, 7.23, 45.76], [8.06, 4.82, 43.4], [0.83, 2.41, 42.79], [8.06, 4.82, 40.28], [5.65, 7.23, 39.67], [8.06, 7.23, 37.44], [5.65, 4.82, 37.44], [8.06, 4.82, 37.44], [5.65, 7.23, 35.22], [8.06, 4.82, 34.61], [5.65, 7.23, 32.1], [8.06, 4.82, 31.49], [5.67, 4.82, 29.18], [8.06, 7.19, 29.19], [5.65, 7.23, 29.26], [8.07, 4.82, 26.94], [0.94, 2.29, 26.46], [0.83, 7.24, 48.38], [3.24, 4.81, 47.85], [0.83, 4.82, 45.65], [3.24, 7.23, 45.65], [0.83, 7.23, 45.76], [3.24, 4.82, 43.4], [5.65, 2.41, 42.79], [3.24, 4.82, 40.28], [0.83, 7.23, 39.67], [3.24, 7.23, 37.44], [0.83, 4.82, 37.44], [3.24, 4.82, 37.44], [0.83, 7.23, 35.22], [3.24, 4.82, 34.61], [0.83, 7.23, 32.1], [3.24, 4.82, 31.49], [0.81, 4.82, 29.19], [3.24, 7.21, 29.31], [0.84, 7.23, 29.26], [3.24, 4.81, 27.01], [5.53, 2.29, 26.46]], "relaxed_positions_A": [[1.61, 1.6, 7.65], [0.0, 9.64, 7.62], [3.22, 3.22, 9.93], [1.61, 1.61, 9.93], [1.61, 1.61, 12.22], [9.64, 3.21, 12.22], [0.0, 0.0, 14.5], [1.61, 1.61, 14.5], [1.61, 1.61, 16.77], [3.21, 0.0, 16.77], [0.02, 9.64, 19.09], [1.63, 1.59, 19.1], [1.61, 1.6, 21.48], [0.04, 9.64, 21.44], [9.49, -0.0, 23.88], [1.47, 1.75, 24.09], [1.61, 4.82, 7.65], [0.0, 3.21, 7.62], [3.22, 6.43, 9.93], [1.61, 4.83, 9.93], [1.61, 4.82, 12.22], [0.0, 6.43, 12.22], [0.0, 3.21, 14.5], [1.61, 4.82, 14.5], [1.61, 4.82, 16.77], [3.21, 3.21, 16.77], [0.02, 3.2, 19.03], [1.62, 4.82, 19.05], [1.62, 4.82, 21.33], [0.02, 3.19, 21.27], [9.54, 3.31, 23.52], [1.54, 4.82, 23.53], [1.61, 8.03, 7.65], [0.0, 6.43, 7.62], [3.22, 0.0, 9.93], [1.61, 8.04, 9.93], [1.61, 8.04, 12.22], [0.0, 9.64, 12.22], [0.0, 6.43, 14.5], [1.61, 8.04, 14.5], [1.61, 8.04, 16.77], [3.21, 6.43, 16.77], [0.02, 6.45, 19.03], [1.63, 8.05, 19.1], [1.61, 8.04, 21.48], [0.02, 6.45, 21.27], [9.54, 6.33, 23.51], [1.47, 7.89, 24.09], [4.82, 1.6, 7.65], [3.22, 9.64, 7.62], [6.43, 3.22, 9.93], [4.83, 1.61, 9.93], [4.82, 1.61, 12.22], [3.21, 3.21, 12.22], [3.21, 0.0, 14.5], [4.82, 1.61, 14.5], [4.82, 1.61, 16.77], [6.43, 0.0, 16.77], [3.21, 9.64, 19.1], [4.8, 1.59, 19.1], [4.82, 1.6, 21.47], [3.22, 9.64, 21.69], [3.22, 9.64, 24.17], [4.97, 1.75, 24.09], [4.82, 4.82, 7.65], [3.22, 3.21, 7.62], [6.43, 6.43, 9.93], [4.83, 4.83, 9.93], [4.82, 4.82, 12.22], [3.21, 6.43, 12.22], [3.21, 3.21, 14.5], [4.82, 4.82, 14.5], [4.82, 4.82, 16.77], [6.43, 3.21, 16.77], [3.21, 3.2, 19.09], [4.8, 4.82, 19.05], [4.8, 4.82, 21.32], [3.21, 3.18, 21.44], [3.22, 3.36, 23.87], [4.89, 4.82, 23.52], [4.82, 8.03, 7.65], [3.22, 6.43, 7.62], [6.43, 0.0, 9.93], [4.83, 8.04, 9.93], [4.82, 8.04, 12.22], [3.21, 9.64, 12.22], [3.21, 6.43, 14.5], [4.82, 8.04, 14.5], [4.82, 8.04, 16.77], [6.43, 6.43, 16.77], [3.21, 6.44, 19.09], [4.8, 8.06, 19.1], [4.82, 8.04, 21.47], [3.21, 6.47, 21.44], [3.22, 6.28, 23.87], [4.97, 7.89, 24.09], [8.04, 1.6, 7.65], [6.43, 9.64, 7.62], [0.01, 3.22, 9.93], [8.04, 1.61, 9.93], [8.04, 1.61, 12.22], [6.43, 3.21, 12.22], [6.43, 0.0, 14.5], [8.04, 1.61, 14.5], [8.04, 1.61, 16.77], [9.64, 0.0, 16.77], [6.41, 9.64, 19.09], [8.04, 1.59, 19.05], [8.04, 1.59, 21.32], [6.39, 9.64, 21.44], [6.58, 9.64, 23.86], [8.03, 1.68, 23.53], [8.04, 4.82, 7.65], [6.43, 3.21, 7.62], [0.01, 6.43, 9.93], [8.04, 4.83, 9.93], [8.04, 4.82, 12.22], [6.43, 6.43, 12.22], [6.43, 3.21, 14.5], [8.04, 4.82, 14.5], [8.04, 4.82, 16.77], [9.64, 3.21, 16.77], [6.41, 3.2, 19.03], [8.04, 4.82, 18.98], [8.04, 4.82, 21.15], [6.41, 3.19, 21.27], [6.53, 3.31, 23.5], [8.03, 4.82, 23.27], [8.04, 8.03, 7.65], [6.43, 6.43, 7.62], [0.01, 0.0, 9.93], [8.04, 8.04, 9.93], [8.04, 8.04, 12.22], [6.43, 9.64, 12.22], [6.43, 6.43, 14.5], [8.04, 8.04, 14.5], [8.04, 8.04, 16.77], [9.64, 6.43, 16.77], [6.41, 6.45, 19.03], [8.04, 8.05, 19.05], [8.04, 8.05, 21.32], [6.41, 6.45, 21.26], [6.53, 6.33, 23.5], [8.03, 7.96, 23.53], [5.65, 2.41, 48.36], [8.06, 9.63, 47.82], [5.64, 9.64, 45.62], [8.06, 2.41, 45.62], [5.65, 2.41, 45.74], [8.06, 9.64, 43.37], [0.82, 7.23, 42.76], [8.06, 9.64, 40.25], [5.64, 2.41, 39.64], [8.06, 2.41, 37.42], [5.64, 9.64, 37.42], [8.06, 9.64, 37.42], [5.64, 2.41, 35.19], [8.06, 9.64, 34.58], [5.64, 2.41, 32.07], [8.06, 9.64, 31.46], [5.66, 9.64, 29.27], [8.06, 2.42, 29.17], [5.64, 2.4, 29.16], [8.06, 9.64, 26.96], [0.9, 7.31, 26.48], [0.82, 2.41, 48.36], [3.23, 9.63, 47.82], [0.82, 9.64, 45.62], [3.24, 2.41, 45.62], [0.83, 2.41, 45.74], [3.23, 9.64, 43.37], [5.64, 7.23, 42.76], [3.23, 9.64, 40.25], [0.82, 2.41, 39.64], [3.23, 2.41, 37.42], [0.82, 9.64, 37.42], [3.23, 9.64, 37.42], [0.82, 2.41, 35.19], [3.23, 9.64, 34.58], [0.82, 2.41, 32.07], [3.23, 9.64, 31.46], [0.8, 9.64, 29.27], [3.23, 2.42, 29.27], [0.83, 2.4, 29.16], [3.23, 9.64, 27.11], [5.56, 7.31, 26.48], [5.65, 7.24, 48.36], [8.06, 4.81, 47.82], [5.64, 4.82, 45.62], [8.06, 7.23, 45.62], [5.65, 7.23, 45.74], [8.06, 4.82, 43.37], [0.82, 2.41, 42.76], [8.06, 4.82, 40.25], [5.64, 7.23, 39.64], [8.06, 7.23, 37.42], [5.64, 4.82, 37.42], [8.06, 4.82, 37.42], [5.64, 7.23, 35.19], [8.06, 4.82, 34.58], [5.64, 7.23, 32.07], [8.06, 4.82, 31.46], [5.66, 4.82, 29.17], [8.06, 7.21, 29.17], [5.64, 7.23, 29.16], [8.06, 4.82, 26.93], [0.9, 2.33, 26.48], [0.82, 7.24, 48.36], [3.23, 4.81, 47.82], [0.82, 4.82, 45.62], [3.24, 7.23, 45.62], [0.83, 7.23, 45.74], [3.23, 4.82, 43.37], [5.64, 2.41, 42.76], [3.23, 4.82, 40.25], [0.82, 7.23, 39.64], [3.23, 7.23, 37.42], [0.82, 4.82, 37.42], [3.23, 4.82, 37.42], [0.82, 7.23, 35.19], [3.23, 4.82, 34.58], [0.82, 7.23, 32.07], [3.23, 4.82, 31.46], [0.81, 4.82, 29.17], [3.23, 7.21, 29.27], [0.83, 7.23, 29.16], [3.23, 4.82, 26.96], [5.56, 2.32, 26.48]], "largest_force_eV_per_A": 0.015}, "run_times": ["structure search with the learned potential PET-MAD and D3 (228 atoms): 193 s on 16 vCPUs (AMD EPYC).", "r²SCAN+rVV10 potentials and edges of a bulk crystal in our DFT code, 2 runs (2 to 7 atoms): 4 to 9 s each on 16 vCPUs (AMD EPYC, Intel Xeon).", "HSE06 band edges of a bulk crystal in our DFT code, 2 runs (2 to 7 atoms): 6 to 8 s each on 16 vCPUs (AMD EPYC).", "r²SCAN+rVV10 relaxation of a slab in our DFT code (228 atoms): 2,277 s on 16 vCPUs (Intel Xeon).", "r²SCAN+rVV10 single point of a slab in our DFT code, 3 runs (84 to 228 atoms): 37 to 236 s each on 16 vCPUs (AMD EPYC, Intel Xeon).", "r²SCAN+rVV10 relaxation of a slab in our DFT code, 2 runs (84 to 144 atoms): 120 to 125 s each on 16 vCPUs (Intel Xeon)."]}